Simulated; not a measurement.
{"formula": "CoAlCr4S8", "space_group": "F-43m", "property": "Bader charges", "method": {"name": "r²SCAN, with Bader's analysis of the density", "program": "our DFT code", "known_error": "In our tests on over 100 crystals, our DFT code's and VASP's mean charges of an element differed by 0.01 e in the median, and by about 0.3 e at most, in perchlorates, where our DFT code's match a calculation with all the electrons."}, "notes": ["Sites are numbered by element in the order of the structure's list, and are given only where an element's atoms differ by 0.05 e or more.", "A Bader charge is not an oxidation state: in a salt it's usually smaller, and in an alloy it also counts how the atoms share the space.", "Our own script averages the atoms' charges, and gives any maximum of the density on a bond between two like atoms of a non-metal or metalloid to those atoms.", "The remaining notes are on the crystal's structure and ground state.", "r²SCAN's large moments can open a gap in a chalcogenide or pnictide of Fe, Co or Ni that is really a metal, as FeSe is, though a real gap may also be over twice as wide.", "r²SCAN can choose the wrong magnetic order, or give one to a crystal that really has none."], "caution": "The crystal's structure or ground state is in some doubt; see the notes after the results.", "values": {"mean_charges_e": {"Co": 0.78, "Al": 2.34, "Cr": 1.4, "S": -1.09}, "charges_of_unlike_sites_e": {"S1": -1.23, "S2": -0.95}, "mean_basin_volumes_Å3": {"Co": 13.8, "Al": 5.5, "Cr": 9.6, "S": 23.5}}, "structure": {"cell": {"a": 9.939}, "sites": [["Co", "4a", 0, 0, 0], ["Al", "4c", 0.25, 0.25, 0.25], ["Cr", "16e", 0.6282, 0.6282, 0.6282], ["S", "16e", 0.382, 0.382, 0.382], ["S", "16e", 0.8673, 0.8673, 0.8673]], "relaxed_in": "r²SCAN", "starting_structure": "a guess, made by putting other elements into another crystal's structure, and relaxing or resizing it with learned potentials"}, "ground_state": {"method": "r²SCAN", "program": "our DFT code", "energy_above_hull_meV_per_atom": 0, "magnetic_order": "antiferromagnetic"}, "notes_on_the_results": {"notes": ["The remaining notes are on the crystal's structure and ground state.", "In its magnetic order, a distortion strains the crystal by up to 0.5% and shifts atoms by up to 0.06 Å, which is averaged out in the structure that is given."]}, "run_times": {"this_property": ["Our DFT code, r²SCAN single point with Bader charges (28 atoms, 108 k-points, spin-polarised): 37 s on 16 vCPUs (AMD EPYC)."]}}